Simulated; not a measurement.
{"material": "F-43m SiGe(110) on R-3m KNdTe₂(10-14)", "family": "junctions of semiconductors and insulators", "design": {"substrate": "KNdTe2", "film": "SiGe", "fit": 1}, "method": "One abrupt interface between two stoichiometric slabs in vacuum, at 0 K, with the film strained to the substrate. Indices are on the axes of each space group's standard setting. Each crystal was relaxed beforehand in r²SCAN+rVV10 in VASP. The learned potential PET-MAD ranked its faces and endings, and with D3 chose the arrangement, and but for magnetic metals and some other magnets set the film's thinning and inner displacements and each slab's far face, which DFT holds as they are. r²SCAN+rVV10 in our DFT code (PAW, 480 eV, dipole correction) relaxed up to 6 Å on each side of the interface, and the same atoms of each slab alone, for up to three pairs of endings. The values are those of the pair with the highest work of separation less the cost of its two cuts, which is the potential's less what the bare slabs gain in DFT. Band edges are those of the unstrained bulk crystals in HSE06, plus any spin–orbit shift from r²SCAN in VASP, lined up by the atoms' potentials in each slab's middle, and followed to the interface along any field there.", "check_against_measurements": {"summary": "The valence offsets were compared with published measurements on 103 pairs, whatever face was measured, and the conduction offsets on 40, many of them derived from measured gaps. They were 0.91 and 0.93 eV off (root mean square). Half of the valence offsets were within 0.38 eV, but 19 missed by over 1 eV, and the worst by 3.9 eV. Sorted afterwards, those with a face that is said to be made neutral by a partly filled plane, or with a warning of a field, did no better than predicting no change, and those with a gap of over 6 eV were about 1.2 eV off. The work and the dipole are unchecked. About a fifth of the library was added after this comparison: most of its magnets, ordered alloys and semimetals, every crystal of over 24 atoms, and those with Pr, Nd or a noble gas.", "properties": {"valence offset": {"bar": "missed, with a mean error in a change of 0.92 eV, against a bar of 0.35 and 1.76 for predicting no change", "least_change_taken_as_resolved": "0.95 eV"}, "conduction offset": {"bar": "missed, with a mean error in a change of 0.70 eV, against a bar of 0.35 and 1.42 for predicting no change", "least_change_taken_as_resolved": "0.95 eV"}}}, "known_limit": "Our DFT code often warns that a k-mesh, which is shifted off Γ, lacks the crystal's symmetry. For 107 bulk crystals with that warning, the HSE06 gaps were within 0.1 eV of VASP's. Its effect on the slabs is untested.", "warnings": ["The 4f electrons of Nd are held in the core, as for a trivalent atom, by pslibrary's PAW files with an added f projector that was set by agreement with VASP.", "In real KNdTe₂, 4f levels can lie inside this gap, which may then be narrower, and neither code has them.", "Nothing tests how far the two crystals would react in time, or whether this interface could be grown. Other faces, endings or oxygen contents can give very different values."], "caution": "Some of these results are doubtful; see the notes after them.", "substrate": {"formula": "KNdTe2", "space_group": "R-3m", "lattice_lengths_A": [4.596, 4.596, 24.346], "face": "(10-14)", "cells_in_the_ending": 1, "outer_planes_before_relaxing": "KNdTe₂, KNdTe₂ at 3.5 Å", "on_the_relaxed_bare_face": "each element's outermost atom lies at a depth of 0.0 Å for Te, 0.1 Å for K and 0.5 Å for Nd", "hse06_gap_eV": 1.59, "r2scan_rvv10_gap_without_spin_orbit_coupling_eV": 1.52, "spin_orbit_coupling_included": true, "bare_ionisation_energy_eV": 4.68, "bare_electron_affinity_eV": 3.09}, "film": {"formula": "SiGe", "space_group": "F-43m", "lattice_lengths_A": [5.53, 5.53, 5.53], "face": "(110)", "cells_in_the_ending": 1, "outer_planes_before_relaxing": "SiGe, SiGe at 2.0 Å", "on_the_relaxed_bare_face": "each element's outermost atom lies at a depth of 0.0 Å for Ge and 0.7 Å for Si", "note": "The lattice lengths are the unstrained crystal's, and the bare levels the strained film's.", "hse06_gap_eV": 1.01, "r2scan_rvv10_gap_without_spin_orbit_coupling_eV": 0.72, "spin_orbit_coupling_included": true, "bare_ionisation_energy_eV": 5.18, "bare_electron_affinity_eV": 4.17}, "fit": "6 cells of SiGe(110) on 3 of KNdTe₂(10-14), with [1-1-1] along [20-2-1], in 133.7 Å² and 240 atoms; the film is strained by +1.8% and +1.2% in the plane and −0.7% along its normal", "values": {"valence_offset_eV": 0.42, "conduction_offset_eV": -0.16, "work_of_separation_J_per_m2": 0.66, "shortest_distance_across_A": 2.64, "interface_dipole_eV": 0.92, "alignment": "straddling (type I), with the lower conduction edge in SiGe and the higher valence edge in SiGe"}, "standard_errors": {}, "definitions": {"valence_offset_eV": "The film's valence edge less the substrate's.", "conduction_offset_eV": "The film's conduction edge less the substrate's.", "work_of_separation_J_per_m2": "The energy to part the interface into two relaxed slabs, with the film still strained.", "shortest_distance_across_A": "The shortest distance between an atom of the substrate and one of the film.", "interface_dipole_eV": "How far joining raises the film's levels against the substrate's, from where a common vacuum level puts them."}, "search": ["the learned potential PET-MAD, with D3's dispersion, relaxed 32 placings, and has a work of separation of 0.69 J/m² for this one", "KNdTe₂ ends, before relaxing and in one cell of its face, in KNdTe₂, KNdTe₂ at 3.5 Å", "SiGe ends, before relaxing and in one cell of its face, in SiGe, SiGe at 2.0 Å", "the far face of SiGe, away from the interface, is capped with hydrogen, which the count of atoms includes", "the potential has no spin, and was given La in place of Nd"], "other_endings": [], "bonding": "shortest distance across 2.64 Å (Si–Te, the film's atom first); contacts within 1.17 times their covalent radii and 0.7 Å of both atoms' shortest: Si–Te 1.5 per nm² at 2.64–2.65 Å, Ge–Te 0.7 per nm² at 2.68 Å, Si–Nd 1.5 per nm² at 2.95–3.03 Å, Ge–Nd 2.2 per nm² at 3.08–3.50 Å, Ge–K 2.2 per nm² at 3.20–3.52 Å", "structure": {"cell_A": [[0.0, 9.696, 0.0], [-13.787, 0.0, 0.0], [0.0, 0.0, 60.48]], "symbols": "Te K Nd Te Te K Nd Te Te K Nd Te Te K Nd Te Te K Nd Te Te K Nd Te Te K Nd Te Te K Nd Te Te K Nd Te Te K Nd Te Te K Nd Te Te K Nd Te Te K Nd Te Te K Nd Te Te K Nd Te Te K Nd Te Te K Nd Te Te K Nd Te Te K Nd Te Te K Nd Te Te K Nd Te Ge Si Ge Si Ge Si Ge Si Ge Si Ge Si Ge Si Ge Si Ge Si Ge Si Ge Si Ge Si H H Ge Si Ge Si Ge Si Ge Si Ge Si Ge Si Ge Si Ge Si Ge Si Ge Si Ge Si Ge Si H H Ge Si Ge Si Ge Si Ge Si Ge Si Ge Si Ge Si Ge Si Ge Si Ge Si Ge Si Ge Si H H Ge Si Ge Si Ge Si Ge Si Ge Si Ge Si Ge Si Ge Si Ge Si Ge Si Ge Si Ge Si H H Ge Si Ge Si Ge Si Ge Si Ge Si Ge Si Ge Si Ge Si Ge Si Ge Si Ge Si Ge Si H H Ge Si Ge Si Ge Si Ge Si Ge Si Ge Si Ge Si Ge Si Ge Si Ge Si Ge Si Ge Si H H", "substrate_atoms": 84, "positions_from_the_learned_potential_A": [[-6.89, 8.79, 7.24], [-4.59, 6.15, 7.41], [-4.59, 1.19, 7.65], [-6.89, 3.46, 7.57], [-4.6, 1.32, 10.78], [-6.89, 8.4, 10.79], [-6.89, 3.59, 10.8], [-9.2, 5.81, 10.93], [-6.89, 3.62, 14.06], [-4.6, 0.98, 14.2], [-4.6, 5.83, 14.2], [-6.89, 8.04, 14.34], [-4.6, 5.8, 17.39], [-6.89, 3.16, 17.53], [-6.89, 8.01, 17.53], [-9.19, 0.52, 17.67], [-6.89, 7.98, 20.72], [-4.6, 5.34, 20.86], [-4.6, 0.49, 20.86], [-6.89, 2.7, 21.0], [-4.61, 0.51, 24.04], [-6.87, 7.61, 24.25], [-6.9, 2.82, 24.22], [-9.18, 5.08, 24.56], [-6.97, 2.48, 27.31], [-9.28, 0.0, 28.08], [-9.08, 4.89, 27.97], [-6.52, 7.16, 28.49], [-2.29, 8.79, 7.24], [-13.78, 6.15, 7.41], [-13.78, 1.19, 7.65], [-2.3, 3.46, 7.57], [-0.0, 1.32, 10.78], [-2.3, 8.4, 10.79], [-2.3, 3.59, 10.8], [-4.6, 5.81, 10.93], [-2.3, 3.62, 14.06], [-0.0, 0.98, 14.2], [-0.0, 5.83, 14.2], [-2.3, 8.04, 14.34], [-0.0, 5.8, 17.39], [-2.3, 3.16, 17.53], [-2.3, 8.01, 17.53], [-4.6, 0.52, 17.67], [-2.3, 7.98, 20.72], [-0.0, 5.34, 20.86], [-0.0, 0.49, 20.86], [-2.3, 2.7, 21.0], [-13.78, 0.51, 24.11], [-2.31, 7.59, 24.27], [-2.33, 2.77, 24.21], [-4.6, 5.01, 24.66], [-2.3, 2.49, 27.34], [-4.49, 9.66, 27.34], [-4.66, 4.51, 28.09], [-2.26, 7.05, 28.14], [-11.48, 8.79, 7.24], [-9.19, 6.15, 7.41], [-9.19, 1.19, 7.65], [-11.49, 3.46, 7.57], [-9.19, 1.32, 10.78], [-11.49, 8.4, 10.79], [-11.49, 3.59, 10.8], [-0.0, 5.81, 10.93], [-11.49, 3.62, 14.06], [-9.19, 0.98, 14.2], [-9.19, 5.83, 14.2], [-11.49, 8.04, 14.34], [-9.19, 5.8, 17.39], [-11.49, 3.16, 17.53], [-11.49, 8.01, 17.53], [-13.79, 0.52, 17.67], [-11.49, 7.98, 20.72], [-9.19, 5.34, 20.86], [-9.19, 0.49, 20.86], [-11.49, 2.7, 21.0], [-9.18, 0.5, 24.13], [-11.5, 7.62, 24.28], [-11.43, 2.76, 24.26], [-0.01, 5.0, 24.41], [-11.4, 2.71, 27.43], [-13.73, 0.08, 27.6], [-0.04, 4.68, 27.63], [-11.73, 7.03, 28.09], [-10.85, 3.57, 51.96], [-13.1, 4.41, 51.98], [-11.98, 0.35, 50.07], [-9.66, 4.4, 50.07], [-10.83, 3.58, 48.13], [-10.82, 1.17, 48.13], [-11.99, 0.35, 46.19], [-9.68, 4.4, 46.19], [-10.84, 3.59, 44.25], [-10.82, 1.17, 44.25], [-7.39, 3.59, 42.31], [-9.68, 4.4, 42.31], [-10.84, 3.59, 40.37], [-10.82, 1.17, 40.37], [-11.99, 0.35, 38.43], [-9.68, 4.4, 38.43], [-10.84, 3.59, 36.49], [-10.82, 1.17, 36.49], [-11.99, 0.34, 34.54], [-9.68, 4.4, 34.55], [-10.86, 3.55, 32.65], [-10.86, 1.14, 32.57], [-11.8, 0.47, 30.46], [-9.62, 4.37, 30.79], [-10.15, 4.07, 53.24], [-13.78, 3.92, 53.21], [-3.96, 3.57, 51.96], [-6.2, 4.41, 51.98], [-5.09, 0.35, 50.07], [-2.77, 4.4, 50.07], [-3.94, 3.58, 48.13], [-3.93, 1.17, 48.13], [-5.09, 0.35, 46.19], [-2.78, 4.4, 46.19], [-3.94, 3.59, 44.25], [-3.93, 1.17, 44.25], [-0.5, 3.59, 42.31], [-2.78, 4.4, 42.31], [-3.94, 3.59, 40.37], [-3.93, 1.17, 40.37], [-5.09, 0.35, 38.43], [-2.78, 4.4, 38.43], [-3.94, 3.59, 36.49], [-3.93, 1.17, 36.49], [-5.09, 0.35, 34.55], [-2.76, 4.39, 34.56], [-3.95, 3.57, 32.66], [-3.98, 1.16, 32.58], [-4.94, 0.5, 30.47], [-2.9, 4.21, 30.63], [-3.26, 4.07, 53.24], [-6.89, 3.92, 53.21], [-13.15, 6.8, 51.96], [-1.61, 7.64, 51.98], [-0.49, 3.58, 50.07], [-11.96, 7.63, 50.07], [-13.13, 6.82, 48.13], [-13.12, 4.4, 48.13], [-0.5, 3.59, 46.19], [-11.97, 7.63, 46.19], [-13.14, 6.82, 44.25], [-13.12, 4.4, 44.25], [-9.69, 6.82, 42.31], [-11.97, 7.63, 42.31], [-13.14, 6.82, 40.37], [-13.12, 4.4, 40.37], [-0.5, 3.59, 38.43], [-11.97, 7.63, 38.43], [-13.14, 6.82, 36.49], [-13.12, 4.4, 36.49], [-0.48, 3.58, 34.53], [-12.02, 7.62, 34.47], [-13.13, 6.79, 32.44], [-13.14, 4.37, 32.55], [-0.49, 3.62, 30.56], [-11.71, 7.72, 30.65], [-12.45, 7.3, 53.24], [-2.29, 7.15, 53.21], [-6.26, 6.8, 51.96], [-8.5, 7.64, 51.98], [-7.39, 3.58, 50.07], [-5.07, 7.63, 50.07], [-6.24, 6.82, 48.13], [-6.22, 4.4, 48.13], [-7.39, 3.59, 46.19], [-5.08, 7.63, 46.19], [-6.24, 6.82, 44.25], [-6.23, 4.4, 44.25], [-2.8, 6.82, 42.31], [-5.08, 7.63, 42.31], [-6.24, 6.82, 40.37], [-6.23, 4.4, 40.37], [-7.39, 3.59, 38.43], [-5.08, 7.63, 38.43], [-6.24, 6.82, 36.49], [-6.23, 4.4, 36.49], [-7.4, 3.6, 34.56], [-5.04, 7.64, 34.55], [-6.24, 6.82, 32.65], [-6.22, 4.41, 32.64], [-7.24, 3.74, 30.57], [-5.21, 7.76, 30.68], [-5.56, 7.3, 53.24], [-9.19, 7.15, 53.21], [-1.66, 0.33, 51.96], [-3.9, 1.17, 51.98], [-2.79, 6.81, 50.07], [-0.47, 1.17, 50.07], [-1.64, 0.35, 48.13], [-1.63, 7.63, 48.13], [-2.8, 6.82, 46.19], [-0.48, 1.17, 46.19], [-1.65, 0.35, 44.25], [-1.63, 7.63, 44.25], [-11.99, 0.35, 42.31], [-0.48, 1.17, 42.31], [-1.65, 0.35, 40.37], [-1.63, 7.63, 40.37], [-2.8, 6.82, 38.43], [-0.48, 1.17, 38.43], [-1.65, 0.35, 36.49], [-1.63, 7.63, 36.49], [-2.75, 6.81, 34.5], [-0.48, 1.15, 34.53], [-1.68, 0.33, 32.58], [-1.65, 7.61, 32.47], [-3.01, 6.65, 30.66], [-0.16, 1.34, 31.06], [-0.96, 0.84, 53.24], [-4.59, 0.69, 53.21], [-8.55, 0.33, 51.96], [-10.8, 1.17, 51.98], [-9.68, 6.81, 50.07], [-7.36, 1.17, 50.07], [-8.53, 0.35, 48.13], [-8.52, 7.63, 48.13], [-9.69, 6.82, 46.19], [-7.38, 1.17, 46.19], [-8.54, 0.35, 44.25], [-8.53, 7.63, 44.25], [-5.09, 0.35, 42.31], [-7.38, 1.17, 42.31], [-8.54, 0.35, 40.37], [-8.53, 7.63, 40.37], [-9.69, 6.82, 38.43], [-7.38, 1.17, 38.43], [-8.54, 0.35, 36.49], [-8.53, 7.63, 36.49], [-9.71, 6.83, 34.55], [-7.37, 1.18, 34.55], [-8.55, 0.38, 32.6], [-8.47, 7.66, 32.66], [-9.51, 6.77, 30.73], [-7.04, 1.42, 31.07], [-7.86, 0.84, 53.24], [-11.48, 0.69, 53.21]], "relaxed_positions_A": [[-6.89, 8.79, 7.24], [-4.59, 6.15, 7.41], [-4.59, 1.19, 7.65], [-6.89, 3.46, 7.57], [-4.6, 1.32, 10.78], [-6.89, 8.4, 10.79], [-6.89, 3.59, 10.8], [-9.2, 5.81, 10.93], [-6.89, 3.62, 14.06], [-4.6, 0.98, 14.2], [-4.6, 5.83, 14.2], [-6.89, 8.04, 14.34], [-4.6, 5.8, 17.39], [-6.89, 3.16, 17.53], [-6.89, 8.01, 17.53], [-9.19, 0.52, 17.67], [-6.89, 7.98, 20.72], [-4.6, 5.34, 20.86], [-4.6, 0.49, 20.86], [-6.89, 2.7, 21.0], [-4.61, 0.51, 24.0], [-6.88, 7.58, 24.25], [-6.89, 2.77, 24.15], [-9.19, 5.0, 24.5], [-6.96, 2.37, 27.2], [-9.28, -0.02, 27.98], [-9.07, 4.64, 27.71], [-6.7, 7.05, 28.54], [-2.29, 8.79, 7.24], [-13.78, 6.15, 7.41], [-13.78, 1.19, 7.65], [-2.3, 3.46, 7.57], [-0.0, 1.32, 10.78], [-2.3, 8.4, 10.79], [-2.3, 3.59, 10.8], [-4.6, 5.81, 10.93], [-2.3, 3.62, 14.06], [0.0, 0.98, 14.2], [0.0, 5.83, 14.2], [-2.3, 8.04, 14.34], [0.0, 5.8, 17.39], [-2.3, 3.16, 17.53], [-2.3, 8.01, 17.53], [-4.6, 0.52, 17.67], [-2.3, 7.98, 20.72], [0.0, 5.34, 20.86], [0.0, 0.49, 20.86], [-2.3, 2.7, 21.0], [-13.79, 0.52, 24.06], [-2.31, 7.56, 24.24], [-2.34, 2.75, 24.19], [-4.61, 4.94, 24.65], [-2.3, 2.45, 27.29], [-4.53, 9.56, 27.29], [-4.68, 4.43, 28.04], [-2.27, 6.92, 28.05], [-11.48, 8.79, 7.24], [-9.19, 6.15, 7.41], [-9.19, 1.19, 7.65], [-11.49, 3.46, 7.57], [-9.19, 1.32, 10.78], [-11.49, 8.4, 10.79], [-11.49, 3.59, 10.8], [-0.0, 5.81, 10.93], [-11.49, 3.62, 14.06], [-9.19, 0.98, 14.2], [-9.19, 5.83, 14.2], [-11.49, 8.04, 14.34], [-9.19, 5.8, 17.39], [-11.49, 3.16, 17.53], [-11.49, 8.01, 17.53], [-13.79, 0.52, 17.67], [-11.49, 7.98, 20.72], [-9.19, 5.34, 20.86], [-9.19, 0.49, 20.86], [-11.49, 2.7, 21.0], [-9.19, 0.5, 24.07], [-11.5, 7.6, 24.25], [-11.46, 2.71, 24.19], [-0.0, 4.94, 24.39], [-11.43, 2.64, 27.34], [-13.75, -0.01, 27.56], [-0.04, 4.61, 27.53], [-11.62, 6.91, 28.11], [-10.83, 3.54, 51.86], [-13.08, 4.38, 51.88], [-11.96, 0.33, 49.97], [-9.64, 4.38, 49.97], [-10.81, 3.56, 48.03], [-10.8, 1.14, 48.03], [-11.97, 0.33, 46.09], [-9.66, 4.38, 46.09], [-10.82, 3.56, 44.15], [-10.8, 1.15, 44.15], [-7.37, 3.56, 42.21], [-9.66, 4.38, 42.21], [-10.82, 3.56, 40.27], [-10.8, 1.15, 40.27], [-11.97, 0.33, 38.33], [-9.66, 4.38, 38.33], [-10.82, 3.56, 36.39], [-10.8, 1.15, 36.39], [-11.96, 0.33, 34.43], [-9.68, 4.37, 34.44], [-10.85, 3.57, 32.49], [-10.85, 1.16, 32.47], [-11.81, 0.43, 30.38], [-9.49, 4.28, 30.61], [-10.14, 4.05, 53.14], [-13.76, 3.9, 53.11], [-3.94, 3.54, 51.86], [-6.18, 4.38, 51.88], [-5.07, 0.33, 49.97], [-2.75, 4.38, 49.97], [-3.92, 3.56, 48.03], [-3.91, 1.14, 48.03], [-5.07, 0.33, 46.09], [-2.76, 4.38, 46.09], [-3.93, 3.56, 44.15], [-3.91, 1.15, 44.15], [-0.48, 3.56, 42.21], [-2.76, 4.38, 42.21], [-3.93, 3.56, 40.27], [-3.91, 1.15, 40.27], [-5.07, 0.33, 38.33], [-2.76, 4.38, 38.33], [-3.93, 3.56, 36.39], [-3.91, 1.15, 36.39], [-5.06, 0.33, 34.45], [-2.73, 4.37, 34.47], [-3.93, 3.57, 32.59], [-3.96, 1.16, 32.51], [-4.93, 0.43, 30.41], [-2.95, 4.17, 30.52], [-3.24, 4.05, 53.14], [-6.87, 3.9, 53.11], [-13.13, 6.78, 51.86], [-1.59, 7.62, 51.88], [-0.47, 3.56, 49.97], [-11.94, 7.61, 49.97], [-13.11, 6.8, 48.03], [-13.1, 4.38, 48.03], [-0.48, 3.56, 46.09], [-11.95, 7.61, 46.09], [-13.12, 6.8, 44.15], [-13.1, 4.38, 44.15], [-9.67, 6.8, 42.21], [-11.95, 7.61, 42.21], [-13.12, 6.8, 40.27], [-13.1, 4.38, 40.27], [-0.48, 3.56, 38.33], [-11.95, 7.61, 38.33], [-13.12, 6.8, 36.39], [-13.1, 4.38, 36.39], [-0.46, 3.57, 34.43], [-12.01, 7.61, 34.38], [-13.19, 6.74, 32.4], [-13.15, 4.33, 32.42], [-0.54, 3.64, 30.41], [-11.79, 7.67, 30.63], [-12.43, 7.28, 53.14], [-2.27, 7.13, 53.11], [-6.24, 6.78, 51.86], [-8.48, 7.62, 51.88], [-7.37, 3.56, 49.97], [-5.05, 7.61, 49.97], [-6.22, 6.8, 48.03], [-6.21, 4.38, 48.03], [-7.37, 3.56, 46.09], [-5.06, 7.61, 46.09], [-6.22, 6.8, 44.15], [-6.21, 4.38, 44.15], [-2.78, 6.8, 42.21], [-5.06, 7.61, 42.21], [-6.22, 6.8, 40.27], [-6.21, 4.38, 40.27], [-7.37, 3.56, 38.33], [-5.06, 7.61, 38.33], [-6.22, 6.8, 36.39], [-6.21, 4.38, 36.39], [-7.4, 3.58, 34.47], [-5.01, 7.62, 34.49], [-6.18, 6.77, 32.6], [-6.19, 4.37, 32.59], [-7.07, 3.75, 30.45], [-5.2, 7.7, 30.63], [-5.54, 7.28, 53.14], [-9.17, 7.13, 53.11], [-1.64, 0.31, 51.86], [-3.88, 1.15, 51.88], [-2.77, 6.79, 49.97], [-0.45, 1.15, 49.97], [-1.62, 0.33, 48.03], [-1.61, 7.61, 48.03], [-2.78, 6.8, 46.09], [-0.46, 1.15, 46.09], [-1.63, 0.33, 44.15], [-1.61, 7.61, 44.15], [-11.97, 0.33, 42.21], [-0.46, 1.15, 42.21], [-1.63, 0.33, 40.27], [-1.61, 7.61, 40.27], [-2.78, 6.8, 38.33], [-0.46, 1.15, 38.33], [-1.63, 0.33, 36.39], [-1.61, 7.61, 36.39], [-2.75, 6.79, 34.42], [-0.46, 1.14, 34.43], [-1.69, 0.31, 32.46], [-1.68, 7.6, 32.39], [-3.02, 6.59, 30.6], [-0.15, 1.37, 31.0], [-0.94, 0.81, 53.14], [-4.57, 0.66, 53.11], [-8.53, 0.31, 51.86], [-10.78, 1.15, 51.88], [-9.66, 6.79, 49.97], [-7.34, 1.15, 49.97], [-8.52, 0.33, 48.03], [-8.5, 7.61, 48.03], [-9.67, 6.8, 46.09], [-7.36, 1.15, 46.09], [-8.52, 0.33, 44.15], [-8.51, 7.61, 44.15], [-5.07, 0.33, 42.21], [-7.36, 1.15, 42.21], [-8.52, 0.33, 40.27], [-8.51, 7.61, 40.27], [-9.67, 6.8, 38.33], [-7.36, 1.15, 38.33], [-8.52, 0.33, 36.39], [-8.51, 7.61, 36.39], [-9.72, 6.8, 34.44], [-7.34, 1.17, 34.46], [-8.54, 0.41, 32.47], [-8.37, 7.71, 32.6], [-9.72, 6.56, 31.1], [-6.97, 1.44, 31.02], [-7.84, 0.81, 53.14], [-11.47, 0.66, 53.11]], "largest_force_eV_per_A": 0.062}, "notes_on_the_results": {"warnings": ["Alone, the slab of SiGe has states deep in its gap, as a face that isn't fully reconstructed does. Its bare levels, the dipole and the work may therefore be far from a real surface's, and so may the line-up where the crystals hardly bond."]}, "run_times": ["structure search with the learned potential PET-MAD and D3 (240 atoms): 655 s on 16 vCPUs (AMD EPYC).", "r²SCAN+rVV10 potentials and edges of a bulk crystal in our DFT code, 2 runs (2 to 4 atoms): 3 to 5 s each on 16 vCPUs (AMD EPYC).", "HSE06 band edges of a bulk crystal in our DFT code (4 atoms): 37 s on 16 vCPUs (AMD EPYC).", "HSE06 band edges of a bulk crystal in our DFT code (2 atoms): 4 s on 16 vCPUs (AMD EPYC).", "r²SCAN+rVV10 relaxation of a slab in our DFT code, 3 runs (84 to 240 atoms): 233 to 1,389 s each on 16 vCPUs (AMD EPYC).", "r²SCAN+rVV10 single point of a slab in our DFT code, 3 runs (84 to 240 atoms): 51 to 499 s each on 16 vCPUs (AMD EPYC)."]}